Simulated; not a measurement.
{"formula": "Ca2Sc2Si2O", "space_group": "I4/mmm", "property": "phonon spectrum", "method": {"name": "harmonic phonons by finite displacements in r²SCAN", "program": "The DFT code for the forces and phonopy 4.13 for the interpolation, with our own scripts for the force constants and sums", "known_error": "In our tests on crystals that r²SCAN makes metals without moments, the entropy at 298 K was typically 2% from the measured one and at worst 13% too low (13 crystals), the highest optical frequency at Γ, without any longitudinal shift, typically 4% and at worst 14% (14), and the zone's boundary wasn't tested."}, "notes": ["The force constants are from frozen waves at 4 distinct wavevectors, on a superlattice that is at least 8 Å across.", "The electrons are smeared by 0.15 eV, which weakens any anomaly that comes from the Fermi surface.", "On a superlattice under 10 Å across the displacements may be off by 5% or more, since it has few of the long waves on which they rest.", "The sums over the modes are given whether or not the crystal survives to each temperature, and leave out anharmonicity, thermal expansion and the electrons' part.", "The k-points can move a metal's low modes far: in our tests a denser mesh raised one by half in one metal, and made a large imaginary one real in another.", "An instability that the Fermi surface causes between the calculated wavevectors could be missed, as could a weak one to a uniform strain.", "The Debye temperature is that of a Debye spectrum with the same mean frequency, and can lie far from the usual one, which rests on the sound waves.", "The dispersion's lines are in the reciprocal axes of the conventional cell, and run from Γ up to the wave that doubles the primitive cell. A point with * is interpolated, which is least sure for the lowest branches, and can make a real mode imaginary. On a superlattice under 10 Å across, a low mode with * can be off by half or more, as one was in our test of HfVGe.", "Wavevectors q are in the reciprocal axes of the conventional cell."], "caution": "Some of these results are doubtful; see the notes after them.", "structure": {"cell": {"a": 4.308, "c": 15.423}, "sites": [["Ca", "4e", 0, 0, 0.1716], ["Sc", "4c", 0, 0.5, 0], ["Si", "4e", 0, 0, 0.3762], ["O", "2a", 0, 0, 0]], "relaxed_in": "r²SCAN", "starting_structure": "a guess, made by putting other elements into a known structure and scaling its cell"}, "values": {"has_imaginary_modes": false, "highest_frequency_cm-1": 497, "optical_frequencies_at_gamma_cm-1": [150, 150, 159, 159, 164, 172, 192, 230, 230, 232, 242, 242, 286, 292, 292, 341, 446, 446], "frequencies_at_zone_boundary_cm-1": {"q = (1/2, 1/2, 0)": [55, 113, 135, 138, 162, 164, 174, 186, 201, 208, 230, 249, 249, 251, 252, 252, 271, 325, 408, 480, 480], "q = (0, 0, 1)": [64, 64, 103, 121, 121, 165, 166, 172, 172, 187, 232, 232, 239, 239, 265, 288, 292, 292, 350, 446, 446], "q = (1/2, 0, 1/2)": [125, 132, 148, 151, 155, 157, 172, 198, 213, 220, 227, 237, 239, 242, 248, 268, 270, 308, 331, 436, 497]}, "dispersion_cm-1": {"(ζ, 0, 0)": {"ζ = 0": [0, 0, 0, 150, 150, 159, 159, 164, 172, 192, 230, 230, 232, 242, 242, 286, 292, 292, 341, 446, 446], "ζ = 1/4*": [83, 97, 128, 136, 155, 158, 161, 172, 194, 199, 226, 232, 235, 255, 256, 275, 278, 312, 321, 441, 470], "ζ = 1/2*": [121, 140, 148, 150, 151, 155, 175, 198, 208, 225, 227, 237, 238, 239, 254, 260, 274, 307, 331, 436, 497], "ζ = 3/4*": [88, 116, 127, 134, 147, 172, 173, 177, 185, 192, 232, 234, 244, 253, 264, 276, 278, 312, 327, 441, 471], "ζ = 1": [64, 64, 103, 121, 121, 165, 166, 172, 172, 187, 232, 232, 239, 239, 265, 288, 292, 292, 350, 446, 446]}, "(ζ, ζ, 0)": {"ζ = 0": [0, 0, 0, 150, 150, 159, 159, 164, 172, 192, 230, 230, 232, 242, 242, 286, 292, 292, 341, 446, 446], "ζ = 1/8*": [53, 60, 110, 138, 143, 155, 165, 176, 184, 197, 225, 235, 241, 244, 248, 281, 281, 307, 329, 451, 452], "ζ = 1/4*": [94, 109, 136, 138, 138, 155, 179, 183, 191, 223, 232, 234, 249, 249, 251, 260, 287, 305, 343, 464, 466], "ζ = 3/8*": [87, 121, 131, 138, 149, 160, 178, 186, 199, 212, 230, 243, 245, 251, 254, 256, 285, 313, 386, 475, 477], "ζ = 1/2": [55, 113, 135, 138, 162, 164, 174, 186, 201, 208, 230, 249, 249, 251, 252, 252, 271, 325, 408, 480, 480]}, "(0, 0, ζ)": {"ζ = 0": [0, 0, 0, 150, 150, 159, 159, 164, 172, 192, 230, 230, 232, 242, 242, 286, 292, 292, 341, 446, 446], "ζ = 1/4*": [22, 22, 36, 144, 144, 164, 164, 164, 172, 192, 230, 230, 237, 242, 242, 285, 292, 292, 343, 446, 446], "ζ = 1/2*": [42, 42, 68, 135, 135, 164, 168, 168, 172, 190, 231, 231, 241, 241, 250, 284, 292, 292, 347, 446, 446], "ζ = 3/4*": [57, 57, 93, 125, 125, 164, 169, 171, 171, 188, 232, 232, 240, 240, 261, 286, 292, 292, 350, 446, 446], "ζ = 1": [64, 64, 103, 121, 121, 165, 166, 172, 172, 187, 232, 232, 239, 239, 265, 288, 292, 292, 350, 446, 446]}}, "density_of_states": {"bin_width_cm-1": 25, "percent_of_modes": [0, 0, 1, 2, 6, 10, 14, 8, 5, 19, 10, 6, 5, 3, 1, 1, 0, 3, 3, 3]}, "mean_frequency_cm-1": 233, "mean_frequency_by_element_cm-1": {"Ca": 163, "Sc": 223, "Si": 239, "O": 381}, "debye_temperature_of_the_mean_frequency_K": 447, "widest_gap_cm-1": 28, "branch_groups": [{"branches": 19, "range_cm-1": [0, 408], "kinetic_energy_percent": {"Ca": 32, "Si": 31, "Sc": 31}}, {"branches": 2, "range_cm-1": [436, 497], "kinetic_energy_percent": {"O": 90}}], "zero_point_energy_meV_per_atom": 43.4, "vibrational_free_energy_meV_per_atom": {"50 K": 43, "100 K": 41, "200 K": 29, "298 K": 7, "600 K": -101, "1000 K": -304}, "vibrational_entropy_J_per_K_mol_atoms": {"50 K": 1.2, "100 K": 6.2, "200 K": 17.3, "298 K": 25.7, "600 K": 42.0, "1000 K": 54.5}, "isochoric_heat_capacity_J_per_K_mol_atoms": {"50 K": 3.5, "100 K": 11.7, "200 K": 19.6, "298 K": 22.2, "600 K": 24.2, "1000 K": 24.7}, "isochoric_specific_heat_at_298_K_J_per_g_K": 0.641, "mean_on_site_force_constant_N_per_m": {"Ca": 67, "Sc": 153, "Si": 98, "O": 149}, "rms_displacement_along_one_axis_at_298_K_Å": {"Ca": 0.093, "Sc": 0.08, "Si": 0.08, "O": 0.082}, "rms_displacement_along_one_axis_at_0_K_Å": {"Ca": 0.053, "Sc": 0.045, "Si": 0.052, "O": 0.057}, "rms_displacement_by_axis_at_298_K_Å": {"Ca": {"c": 0.089, "perpendicular to c": 0.095}, "Sc": {"c": 0.088, "perpendicular to c": 0.076}, "Si": {"c": 0.079, "perpendicular to c": 0.081}, "O": {"c": 0.104, "perpendicular to c": 0.068}}}, "ground_state": {"method": "r²SCAN", "program": "dft", "energy_above_hull_meV_per_atom": 0, "magnetic_order": "none"}, "notes_on_the_results": {"notes": ["The zone's boundary is listed only where a wave doubles the cell. The softest mode there has 100% of its kinetic energy on Sc, and moves the atoms mostly perpendicular to c. Sc moves furthest.", "It's calculated as a metal, without LO–TO splitting, so if the real crystal has a gap, the top of each band of modes may be too low.", "The remaining notes are on the crystal's structure and ground state.", "The ground state's bands, in r²SCAN, touch or overlap only slightly, and that functional can close a real gap."]}, "run_times": {"this_property": ["r²SCAN single point (7 atoms, 800 k-points): 14 s on 4 vCPUs (AMD EPYC).", "r²SCAN single point, 24 runs: from 20 s (7 atoms, 800 k-points) to 65 s (14 atoms, 400 k-points) on 16 vCPUs (AMD EPYC), summing to 15 min.", "phonopy, phonon spectrum and thermal properties from given force constants (7 atoms): 2 s on 4 vCPUs (Intel Xeon).", "phonopy, phonon density of states from given force constants (7 atoms): 1 s on 4 vCPUs (Intel Xeon).", "phonopy, phonon dispersion from given force constants (7 atoms): 1 s on 4 vCPUs (Intel Xeon).", "Together these used 4.1 vCPU-hours."]}}